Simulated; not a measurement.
{"formula": "GaAlS3", "space_group": "Pnma", "property": "effective masses", "method": {"name": "r²SCAN without spin–orbit coupling or phonons, as the bare bands' conductivity masses, averaged over each edge's carriers at 300 K", "program": "The DFT code and BoltzTraP2 26.3.1", "known_error": "In our tests against HSE06 with spin–orbit coupling, r²SCAN's mean masses were 8% off for the electrons of 12 semiconductors and 13% off for the holes of nine, which were mostly too light."}, "notes": ["A carrier's mass is the harmonic mean over directions.", "The distance to the next band is the least at one k-point, among the states within 0.1 eV of the edge.", "Coordinates of k are in the reciprocal axes of the conventional cell.", "The remaining notes are on the crystal's structure and ground state.", "The gap in r²SCAN is typically 20 to 30% too narrow, by our tests."], "values": {"electron_mass_mₑ": 0.56, "electron_masses_by_direction_mₑ": {"along b": 0.23, "along a": 1.6, "along c": 2.7}, "electron_density_of_states_mass_mₑ": 1.4, "effective_density_of_conduction_states_at_300_K_per_cm3": 4.4e+19, "conduction_bottom_at": "Γ", "distance_to_the_next_conduction_band_eV": 0.0, "hole_mass_mₑ": 2.0, "hole_masses_by_direction_mₑ": {"along a": 1.6, "along c": 1.8, "along b": 3.6}, "hole_density_of_states_mass_mₑ": 3.4, "effective_density_of_valence_states_at_300_K_per_cm3": 1.6e+20, "valence_top_at": "near k = (0, 0.08, 0)", "distance_to_the_next_valence_band_eV": 0.02}, "structure": {"cell": {"a": 9.839, "b": 3.57, "c": 11.886}, "sites": [["Ga", "4c", 0.2359, 0.25, 0.2035], ["Al", "4c", 0.3972, 0.25, 0.8901], ["S", "4c", 0.2631, 0.25, 0.3938], ["S", "4c", 0.4056, 0.25, 0.6837], ["S", "4c", 0.427, 0.25, 0.0961]], "relaxed_in": "r²SCAN", "starting_structure": "a guess, made by putting other elements into another crystal's structure, and relaxing or resizing it with learned potentials"}, "ground_state": {"method": "r²SCAN", "program": "dft", "energy_above_hull_meV_per_atom": 0, "magnetic_order": "none"}, "run_times": {"this_property": ["r²SCAN single point with band energies, 6 runs (20 atoms, 24 k-points): from 10 s (bands at 36 k-points) to 35 s (bands at 253 k-points) on 16 vCPUs, summing to 2.3 min.", "r²SCAN single point with band energies (20 atoms, 24 k-points, bands at 1 k-point): 12 s on 4 vCPUs (AMD EPYC).", "BoltzTraP2, band interpolation and Boltzmann transport (20 atoms, 12 bands, 710 irreducible k-points): 27 s on 4 vCPUs (AMD EPYC).", "Together these used 39 vCPU-minutes."]}}